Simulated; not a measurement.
{"series": "Adsorption of BCl3 on monoclinic ZrO₂(-111), beyond DFT", "what_changes": "how the surface is ended", "about": "These values are gathered from the members' own records, and the series may have further members that aren't given here. A pair of members is compared in the methods that have both. The methods disagree on it if two put it in opposite orders, each by more than any stated margin, and it's otherwise too close to tell if one is within that margin. Signs are counted likewise. A percentage is null where the mean size is within the margin. Agreement between methods doesn't show that they're right.", "quantities": [{"quantity": "adsorption energy, in eV", "methods_and_checks": ["Plane-wave PAW DFT, with one adsorbate in a periodic slab's cell. A learned potential proposed the poses, r²SCAN+rVV10 relaxed the best, and the other functionals took its lowest structure, which they relaxed again on metals and left as it was elsewhere, so another form may be lower in them. Each value is for the lowest structure found in which the adsorbate stays whole, counted from the clean slab and the free adsorbate, and is negative for binding. A member that reacted in every start, or in effect in its lowest structure, is missing. Reactions weren't searched for and no barrier was calculated, so a member with no remark on a lower product may be only metastable too. Members can also differ in their cell, as each one's coverage shows, and unlike surfaces in their slab's thickness and in how fully they're ended. The methods beyond DFT are single points on r²SCAN+rVV10's structures. The RPA takes the whole slab and PBEsol's orbitals, and rSE adds renormalised single excitations. A CCSD(T)-corrected value is RPA+rSE's on the slab, or failing that r²SCAN+rVV10's, plus CCSD(T)'s difference from it on a capped cluster."], "members": [{"member": "bare monoclinic ZrO₂(-111)", "note": "0.8 per nm²; B bonded to the surface's O at 1.37 Å; in r²SCAN+rVV10 its class is unchecked against measurements; in RPA+rSE its class is unchecked against measurements", "RPA+rSE": -2.73, "RPA": -2.64, "r²SCAN+rVV10": -2.87, "rev-vdW-DF2": -2.53, "RPBE-D3": -2.24, "HSE06-D3": -3.08, "ωB97M-V": -3.01}, {"member": "hydroxylated monoclinic ZrO₂(-111), with 4.5 bridging OH per nm²", "note": "0.8 per nm²; B bonded to the surface's O at 1.40 Å, hydrogen-bonded, with 1 Zr–O bond of the slab opened; in r²SCAN+rVV10 its class is unchecked against measurements; in RPA+rSE its class is unchecked against measurements", "RPA+rSE": -2.47, "RPA": -2.38, "r²SCAN+rVV10": -2.67, "rev-vdW-DF2": -2.3, "RPBE-D3": -2.0, "HSE06-D3": -2.87, "ωB97M-V": -2.8}], "agreement": {"margin": 0.05, "all methods": {"on_each_member's_sign": {"agree": 2, "disagree": 0}, "on_each_pair's_order": {"agree": 1, "disagree": 0}}, "RPA against RPA+rSE": {"on_each_member's_sign": {"agree": 2, "disagree": 0}, "on_each_pair's_order": {"agree": 1, "disagree": 0}, "mean_difference": 0.09, "mean_absolute_difference_as_percent_of_the_mean_size": 3.5, "mean_absolute_difference_in_changes_between_members_as_percent_of_their_mean_size": 0.0}, "r²SCAN+rVV10 against RPA+rSE": {"on_each_member's_sign": {"agree": 2, "disagree": 0}, "on_each_pair's_order": {"agree": 1, "disagree": 0}, "mean_difference": -0.17, "mean_absolute_difference_as_percent_of_the_mean_size": 6.5, "mean_absolute_difference_in_changes_between_members_as_percent_of_their_mean_size": 23.1}, "rev-vdW-DF2 against RPA+rSE": {"on_each_member's_sign": {"agree": 2, "disagree": 0}, "on_each_pair's_order": {"agree": 1, "disagree": 0}, "mean_difference": 0.185, "mean_absolute_difference_as_percent_of_the_mean_size": 7.1, "mean_absolute_difference_in_changes_between_members_as_percent_of_their_mean_size": 11.5}, "RPBE-D3 against RPA+rSE": {"on_each_member's_sign": {"agree": 2, "disagree": 0}, "on_each_pair's_order": {"agree": 1, "disagree": 0}, "mean_difference": 0.48, "mean_absolute_difference_as_percent_of_the_mean_size": 18.5, "mean_absolute_difference_in_changes_between_members_as_percent_of_their_mean_size": 7.7}, "HSE06-D3 against RPA+rSE": {"on_each_member's_sign": {"agree": 2, "disagree": 0}, "on_each_pair's_order": {"agree": 1, "disagree": 0}, "mean_difference": -0.375, "mean_absolute_difference_as_percent_of_the_mean_size": 14.4, "mean_absolute_difference_in_changes_between_members_as_percent_of_their_mean_size": 19.2}, "ωB97M-V against RPA+rSE": {"on_each_member's_sign": {"agree": 2, "disagree": 0}, "on_each_pair's_order": {"agree": 1, "disagree": 0}, "mean_difference": -0.305, "mean_absolute_difference_as_percent_of_the_mean_size": 11.7, "mean_absolute_difference_in_changes_between_members_as_percent_of_their_mean_size": 19.2}}}]}